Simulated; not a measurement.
{"subject": "Segregation of Sn to the Σ9 (114)[1-10] symmetric tilt boundary of Rh (fcc)", "series": ["Guests at the Σ9 (114)[1-10] symmetric tilt boundary of Rh (fcc), in which the guest changes", "Sn at the grain boundaries of Rh (fcc), in which the boundary changes", "Sn at the Σ9 (114)[1-10] symmetric tilt boundary of fcc metals, in which the host changes"], "method": "Plane-wave PAW r²SCAN, at a cutoff of 450 eV, with no spin–orbit coupling, zero-point energy or entropy. The periodic cell has 216 sites and one guest for every 1.23 nm² of the boundary, 10.7 Å from its images. Its size is fixed, and its second boundary, whose atoms are held, is 12.3 Å away. The learned potential PET-MAD proposed forms at the boundary from 23 starts. r²SCAN relaxed 7 of those forms, mostly the likeliest to be lowest. The perfect crystal, in a cell of 108 sites, was searched likewise. The starts had the guest both on sites and in holes, and an atom that it replaces goes to the perfect crystal. A guest beside a vacancy wasn't tried, and a large one may lie lower there. Relaxations ran to 0.015 eV/Å, looser than the program's default, on 4 k-points with a Gaussian smearing of 0.25 eV. Each energy is a single point on 20 k-points, at a smearing of 0.15 eV, with a search for lower electronic states, extrapolated to no smearing. In those the program solves a few k-points and interpolates to the rest, which isn't its default, and the search's trials take a coarser mesh. The other cells' meshes are about as dense. The other methods are such single points on r²SCAN's lowest structures, scaled to their own volume of Rh: PBEsol (360 eV, lengths × 0.9943) and RPBE (360 eV, lengths × 1.0142). Neighbours are an element's atoms up to 1.25 times as far as its nearest. A segregation energy is a form's energy less that of the guest's lowest form in the perfect crystal, so a negative one means that the boundary binds it. Whether the guest would dissolve or precipitate isn't tested.", "known_errors": "In our tests on 14 cases in metals, twice the area moved the lowest segregation energy by 0.04 eV on average (6% of the mean size, and at most 0.20 eV), and the change in the work of separation by 0.05 eV on average (5% of the mean size, and at most 0.39 eV). Harder searches on other potentials found a form over 0.05 eV lower, in the bulk or at the boundary, in none of 40 random cases, and on the faces in 1 of 40.", "lab_check": "This sort missed its lab check, of segregation energies in metals. Differences between guests' enthalpies in one metal were off by 0.43 eV, or 139% of their measured size. The median of three of our higher-energy boundaries stood for a polycrystal. Ours is the lowest site's energy at 0 K, while a measurement is made hot, and averages over many sites.", "clean_boundary": {"method": "r²SCAN", "crystal": "fcc", "sigma": 9, "disorientation_deg": 38.94, "energy_J_m2": 1.258, "excess_volume_A": 0.16, "work_of_separation_J_m2": 4.35, "roomiest_hole_radius_A": 2.01, "roomiest_hole_radius_in_the_bulk_A": 1.9, "repeat_in_coincidence_cells": 1, "found_by": "A search of 1,774 trials on interatomic potentials, ranked by the learned PET-MAD, varied the grains' slide, the boundary's number of atoms and its repeat, at the crystal's composition. r²SCAN relaxed the lowest candidates, and this is the lowest of those that ended soundly, or the simplest that ties with it. Another form lies within 3% of its energy."}, "in_the_perfect_crystal": [{"form": "in place of Rh", "r²SCAN": {"site_without_the_guest": {"neighbours": "12 Rh at a mean 2.69 Å", "Voronoi_volume_A3": 13.7}, "guest_to_neighbours_A": {"Rh": [2.73, 2.73, 2.73, 2.73, 2.73, 2.73, 2.73, 2.73, 2.73, 2.73, 2.73, 2.73]}, "guest_Voronoi_volume_A3": 14.4, "largest_move_of_the_host_A": 0.04, "guest_Bader_charge_e": 0.91}}], "at_the_boundary": [{"form": "in place of Rh, 2.2 Å from the plane (the roomiest site)", "such_places_per_nm2": 6.53, "r²SCAN": {"site_without_the_guest": {"neighbours": "13 Rh at a mean 2.81 Å", "Voronoi_volume_A3": 15.2}, "guest_to_neighbours_A": {"Rh": [2.69, 2.69, 2.78, 2.82, 2.87, 2.87, 2.88, 2.88, 2.89, 2.89, 2.9, 2.9, 3.01]}, "guest_Voronoi_volume_A3": 15.9, "largest_move_of_the_host_A": 0.07, "guest_Bader_charge_e": 0.85, "segregation_energy_eV": -0.64}}, {"form": "in place of Rh, 1.1 Å from the plane", "such_places_per_nm2": 6.53, "r²SCAN": {"site_without_the_guest": {"neighbours": "12 Rh at a mean 2.72 Å", "Voronoi_volume_A3": 14.1}, "guest_to_neighbours_A": {"Rh": [2.62, 2.62, 2.66, 2.7, 2.71, 2.73, 2.73, 2.84, 2.84, 2.95, 2.95, 2.96]}, "guest_Voronoi_volume_A3": 15.0, "largest_move_of_the_host_A": 0.08, "guest_Bader_charge_e": 0.89, "segregation_energy_eV": -0.29}}, {"form": "in place of Rh, on the plane", "such_places_per_nm2": 6.53, "r²SCAN": {"site_without_the_guest": {"neighbours": "12 Rh at a mean 2.71 Å", "Voronoi_volume_A3": 14.0}, "guest_to_neighbours_A": {"Rh": [2.6, 2.6, 2.65, 2.65, 2.74, 2.74, 2.76, 2.76, 2.86, 2.86, 2.95, 2.95]}, "guest_Voronoi_volume_A3": 14.8, "largest_move_of_the_host_A": 0.08, "guest_Bader_charge_e": 0.87, "segregation_energy_eV": -0.18}}, {"form": "in place of Rh, 0.7 Å from the plane", "such_places_per_nm2": 6.53, "r²SCAN": {"site_without_the_guest": {"neighbours": "11 Rh at a mean 2.67 Å", "Voronoi_volume_A3": 13.9}, "guest_to_neighbours_A": {"Rh": [2.62, 2.62, 2.65, 2.66, 2.66, 2.67, 2.76, 2.76, 2.76, 2.76, 3.03]}, "guest_Voronoi_volume_A3": 14.8, "largest_move_of_the_host_A": 0.08, "guest_Bader_charge_e": 0.9, "segregation_energy_eV": -0.12}}, {"form": "in place of Rh, 3.4 Å from the plane", "such_places_per_nm2": 6.53, "r²SCAN": {"site_without_the_guest": {"neighbours": "12 Rh at a mean 2.69 Å", "Voronoi_volume_A3": 13.7}, "guest_to_neighbours_A": {"Rh": [2.68, 2.68, 2.71, 2.71, 2.73, 2.73, 2.74, 2.74, 2.76, 2.76, 2.79, 2.83]}, "guest_Voronoi_volume_A3": 14.6, "largest_move_of_the_host_A": 0.1, "guest_Bader_charge_e": 0.9, "segregation_energy_eV": -0.11}}, {"form": "in place of Rh, 2.2 Å from the plane", "such_places_per_nm2": 6.53, "r²SCAN": {"site_without_the_guest": {"neighbours": "11 Rh at a mean 2.65 Å", "Voronoi_volume_A3": 13.7}, "guest_to_neighbours_A": {"Rh": [2.65, 2.66, 2.67, 2.69, 2.69, 2.69, 2.69, 2.73, 2.73, 2.74, 2.74]}, "guest_Voronoi_volume_A3": 14.6, "largest_move_of_the_host_A": 0.11, "guest_Bader_charge_e": 0.91, "segregation_energy_eV": -0.04}}, {"form": "in place of Rh, 3.2 Å from the plane (the tightest site)", "such_places_per_nm2": 6.53, "r²SCAN": {"site_without_the_guest": {"neighbours": "11 Rh at a mean 2.64 Å", "Voronoi_volume_A3": 13.6}, "guest_to_neighbours_A": {"Rh": [2.63, 2.66, 2.67, 2.67, 2.67, 2.67, 2.69, 2.69, 2.74, 2.75, 2.75]}, "guest_Voronoi_volume_A3": 14.4, "largest_move_of_the_host_A": 0.09, "guest_Bader_charge_e": 0.9, "segregation_energy_eV": 0.12}}], "lowest_form": {"segregation_energy_eV": {"r²SCAN": -0.64, "PBEsol": -0.7, "RPBE": -0.6}, "agreement": "The methods agree on the sign. In r²SCAN, PBEsol and RPBE the boundary binds the guest. They span 0.10 eV, or 14% of the largest."}, "cohesion": {"method": "The cell is parted at the weakest cut that was found for the clean boundary (others may be as weak) by 13 Å of vacuum, with a dipole correction, and relaxed. The change in the work of separation is the guest's energy on the faces less that in its lowest form at the boundary (Rice and Wang's measure), so a positive one strengthens it and a negative one embrittles it. This is ideal brittle parting, with no plasticity, and it matters only as far as the guest gathers there. r²SCAN relaxed 5 of the potential's forms on the faces.", "lab_check": "This sort passed its lab check, of the sign of a guest's effect on cohesion in metals. Most of those measurements are loose, and the size of the change is unchecked.", "doubts": ["Some of these results are doubtful; see the notes after them."], "with_the_guest_in_its_lowest_form_on_or_just_under_either_face": {"form": "in place of Rh, 0.3 Å beyond the outermost plane of a face", "r²SCAN": {"site_without_the_guest": {"neighbours": "7 Rh at a mean 2.66 Å"}, "guest_to_neighbours_A": {"Rh": [2.74, 2.74, 2.75, 2.75, 2.87, 2.87, 2.93]}, "largest_move_of_the_host_A": 0.07, "guest_Bader_charge_e": 0.49, "change_in_work_function_eV": -0.03, "segregation_energy_eV": -1.83}, "change_in_work_of_separation_eV_per_guest": {"r²SCAN": -1.19, "PBEsol": -1.28, "RPBE": -1.05}, "at_this_coverage": {"r²SCAN": {"J_m2": -0.16, "percent_of_the_clean_work": -3.6}}, "agreement": "The methods agree on the sign. In r²SCAN, PBEsol and RPBE it lowers the work of separation of the boundary. They span 0.23 eV, or 18% of the largest."}, "with_the_guest_left_where_that_cut_finds_it": {"form": "in place of Rh, 0.8 Å beneath the outermost plane of a face, though open to the vacuum", "r²SCAN": {"site_without_the_guest": {"neighbours": "10 Rh at a mean 2.68 Å"}, "guest_off_that_site_A": 0.38, "guest_to_neighbours_A": {"Rh": [2.62, 2.66, 2.66, 2.74, 2.74, 2.89, 2.89, 2.92, 3.05, 3.05]}, "largest_move_of_the_host_A": 0.16, "guest_Bader_charge_e": 0.77, "change_in_work_function_eV": -0.05, "segregation_energy_eV": -0.92}, "change_in_work_of_separation_eV_per_guest": {"r²SCAN": -0.28, "PBEsol": -0.29, "RPBE": -0.23}, "at_this_coverage": {"r²SCAN": {"J_m2": -0.04, "percent_of_the_clean_work": -0.8}}, "agreement": "The methods agree on the sign. In r²SCAN, PBEsol and RPBE it lowers the work of this parting, which isn't the easiest. They span 0.06 eV, or 21% of the largest."}, "notes_on_the_results": {"doubts": ["In r²SCAN, on the faces, the cell without the guest is magnetic, which may be an artefact.", "So its faces are metastable, and the value of a guest that disturbs them is unsure by up to about 0.5 eV."]}}, "structure": {"about": "The lowest form at the boundary, relaxed in r²SCAN, in Å, from the guest outwards. The boundary is normal to z.", "cell": [[10.75, 0.0, 0.0], [5.375, 11.402, 0.0], [0.0, 0.0, 24.504]], "atoms": "Sn 0.00 0.00 0.00; Rh -2.69 0.01 0.01; Rh 2.69 0.01 0.01; Rh 0.00 -2.52 -1.18; Rh 0.00 2.78 0.47; Rh 1.36 1.89 -1.68; Rh -1.36 1.89 -1.68; Rh 1.36 -2.25 1.17; Rh -1.36 -2.25 1.17; Rh 1.35 1.32 2.18; Rh -1.35 1.32 2.18; Rh 1.36 -0.60 -2.49; Rh -1.36 -0.60 -2.49; Rh 0.00 -0.85 2.88; Rh 2.68 -2.49 -1.16; Rh -2.68 -2.49 -1.16; Rh 2.68 2.75 0.47; Rh -2.68 2.75 0.47; Rh 2.69 -0.84 2.87; Rh -2.69 -0.84 2.87; Rh 0.00 1.28 -3.93; Rh 0.00 1.22 4.46; Rh 1.34 -4.51 -0.03; Rh -1.34 -4.51 -0.03; Rh 4.03 1.86 -1.65; Rh 4.03 -2.20 1.14; Rh -4.03 1.86 -1.65; Rh -4.03 -2.20 1.14; Rh 4.03 1.31 2.16; Rh 4.03 -0.60 -2.45; Rh -4.03 1.31 2.16; Rh -4.03 -0.60 -2.45; Rh 1.35 4.48 -1.00; Rh -1.35 4.48 -1.00; Rh 1.34 -3.10 -3.42; Rh -1.34 -3.10 -3.42; Rh 0.00 3.51 3.30; Rh 0.00 -1.20 -4.73; Rh 0.00 3.76 -3.13; Rh 2.69 1.28 -3.93; Rh -2.70 1.28 -3.93; Rh 0.00 -4.44 2.29; Rh 1.34 -2.94 3.93; Rh -1.35 -2.94 3.93; Rh 1.35 4.85 1.55; Rh -1.35 4.85 1.55; Rh 2.69 1.22 4.46; Rh -2.69 1.22 4.46; Rh 5.38 0.01 -0.02; Rh 0.00 -5.05 -2.25; Rh 2.69 3.53 3.31; Rh -2.69 3.53 3.31; Rh 0.00 -1.23 5.42; Rh 2.70 -1.20 -4.74; Rh -2.70 -1.20 -4.74; Rh 2.69 3.76 -3.14; Rh -2.69 3.76 -3.14; Rh 2.69 -4.44 2.29; Rh -2.69 -4.44 2.29; Rh -4.03 -4.49 -0.03; Rh -5.38 -2.49 -1.16; Rh 5.37 2.74 0.47; Rh 4.03 4.46 -1.00; Rh -4.03 -3.10 -3.42; Rh 2.68 -5.03 -2.24; Rh -2.68 -5.03 -2.24; Rh -5.38 -0.84 2.86; Rh 2.69 -1.22 5.41; Rh -2.69 -1.22 5.41; Rh -4.03 -2.94 3.93; Rh 1.34 0.70 -6.21; Rh -1.35 0.70 -6.21; Rh 1.34 3.16 -5.40; Rh -1.35 3.16 -5.40; Rh 4.03 4.83 1.54; Rh 1.34 3.22 5.59; Rh -1.34 3.22 5.59; Rh 5.37 1.28 -3.92; Rh 0.00 -3.81 -5.61; Rh 1.34 0.67 6.66; Rh -1.35 0.67 6.66; Rh 5.37 1.22 4.45; Rh 0.00 -3.83 6.05; Rh 5.37 3.52 3.30; Rh 1.35 -1.91 -6.86; Rh -1.35 -1.91 -6.86; Rh -5.38 -1.20 -4.72; Rh 5.37 3.75 -3.13; Rh 2.69 -3.81 -5.61; Rh -2.69 -3.81 -5.61; Rh 1.34 5.66 -4.42; Rh -1.34 5.66 -4.42; Rh -5.38 -4.42 2.27; Rh -1.34 -5.69 4.45; Rh 1.34 -5.69 4.45; Rh 4.03 0.70 -6.21; Rh -4.03 0.70 -6.21; Rh 4.03 3.15 -5.41; Rh 4.03 3.22 5.59; Rh 2.69 -3.83 6.05; Rh -2.69 -3.83 6.05; Rh -5.38 -5.04 -2.24; Rh -5.38 -1.22 5.40; Rh 4.03 0.67 6.66; Rh -4.03 0.67 6.66; Rh 1.34 -1.95 7.54; Rh -1.35 -1.94 7.54; Rh -6.72 -4.49 -0.03; Rh 6.72 4.46 -1.00; Rh -6.72 -3.10 -3.42; Rh 4.03 -1.91 -6.85; Rh -4.03 -1.91 -6.85; Rh 0.00 2.55 -7.83; Rh 4.03 5.65 -4.43; Rh -4.03 -5.68 4.44; Rh 0.00 2.61 7.84; Rh -6.72 -2.94 3.93; Rh 0.00 -0.19 -8.32; Rh 0.00 5.05 -6.68; Rh 6.71 4.83 1.54; Rh 0.00 5.11 6.86; Rh -5.38 -3.81 -5.60; Rh -2.69 2.55 -7.83; Rh 2.69 2.55 -7.83; Rh 2.69 2.61 7.84; Rh -2.69 2.61 7.84; Rh 2.69 -0.19 -8.32; Rh -2.69 -0.19 -8.32; Rh 4.03 -1.94 7.54; Rh -4.03 -1.94 7.54; Rh 2.69 5.05 -6.68; Rh -2.69 5.05 -6.68; Rh 0.00 -0.04 8.84; Rh -5.38 -3.83 6.05; Rh 2.68 5.11 6.86; Rh -2.69 5.11 6.86; Rh 1.34 -4.35 -7.81; Rh -1.35 -4.35 -7.81; Rh 6.72 3.15 -5.41; Rh 2.69 -0.05 8.84; Rh -2.69 -0.05 8.84; Rh 6.72 3.22 5.59; Rh 1.34 -4.42 8.34; Rh -1.35 -4.42 8.34; Rh 1.34 -2.29 -9.39; Rh -1.34 -2.29 -9.39; Rh -4.03 -4.35 -7.81; Rh 5.37 2.55 -7.83; Rh 6.72 5.65 -4.43; Rh -6.72 -5.68 4.44; Rh 5.37 2.61 7.84; Rh -5.38 -0.19 -8.32; Rh 5.37 5.06 -6.68; Rh 5.37 5.11 6.86; Rh 0.00 -2.54 9.81; Rh 1.34 1.27 -9.99; Rh -1.34 1.27 -9.99; Rh 1.34 4.76 -8.97; Rh -1.34 4.76 -8.97; Rh -4.03 -4.42 8.33; Rh 1.34 4.51 9.13; Rh -1.35 4.51 9.13; Rh 1.34 1.90 10.02; Rh -1.35 1.90 10.02; Rh -5.38 -0.04 8.84; Rh 4.03 -2.29 -9.39; Rh -4.03 -2.29 -9.39; Rh 2.69 -2.54 9.81; Rh -2.69 -2.54 9.81; Rh 4.03 1.27 -9.99; Rh -4.03 1.27 -9.99; Rh 4.03 4.76 -8.97; Rh 4.03 4.51 9.13; Rh 4.03 1.90 10.02; Rh -4.03 1.90 10.02; Rh 0.00 -4.43 -10.11; Rh 0.00 -0.94 -11.13; Rh -6.72 -4.35 -7.81; Rh 1.34 -0.65 11.09; Rh -1.35 -0.65 11.09; Rh 0.00 3.41 -10.71; Rh 2.69 -4.43 -10.11; Rh -2.69 -4.43 -10.11; Rh -5.38 -2.54 9.81; Rh 2.69 -0.94 -11.13; Rh -2.69 -0.94 -11.13; Rh 2.69 3.41 -10.71; Rh -2.69 3.41 -10.71; Rh -6.72 -4.42 8.34; Rh 0.00 -5.00 10.61; Rh 4.03 -0.65 11.09; Rh -4.03 -0.65 11.09; Rh 0.00 3.79 11.26; Rh 2.69 -5.00 10.61; Rh -2.69 -5.00 10.61; Rh 6.72 4.76 -8.97; Rh 2.69 3.79 11.26; Rh -2.69 3.79 11.26; Rh 6.72 4.51 9.13; Rh -5.38 -4.43 -10.11; Rh 0.00 1.35 12.22; Rh -5.38 -0.94 -11.13; Rh 5.37 3.41 -10.71; Rh 2.69 1.35 12.22; Rh -2.69 1.35 12.22; Rh 1.34 -3.15 12.23; Rh -1.35 -3.15 12.23; Rh -5.38 -5.00 10.61; Rh 5.37 3.79 11.26; Rh 1.34 5.51 -11.78; Rh -1.34 5.51 -11.78; Rh -4.03 -3.15 12.24; Rh 5.37 1.35 12.22; Rh 4.03 5.51 -11.78; Rh -6.72 -3.15 12.24; Rh 6.72 5.51 -11.78"}, "run_times": ["relaxations with the learned potential PET-MAD, which propose the guest's sites, 3 runs (108 to 216 atoms): 141 to 334 s each on 16 vCPUs (AMD EPYC, Intel Xeon).", "r²SCAN relaxation, 4 runs (108 to 109 atoms): 100 to 430 s each on 8 vCPUs (AMD EPYC).", "r²SCAN single point, with a search for lower electronic states, in the DFT code, 3 runs (108 to 216 atoms): 31 to 295 s each on one H200.", "PBEsol stresses of the perfect crystal, for its lattice, in the DFT code (1 atoms): 6 s on 16 vCPUs (AMD EPYC).", "PBEsol single point, with a search for lower electronic states, in the DFT code, 2 runs (108 atoms): 144 to 252 s each on 8 vCPUs (AMD EPYC).", "RPBE stresses of the perfect crystal, for its lattice, in the DFT code (1 atoms): 5 s on 16 vCPUs (AMD EPYC).", "RPBE single point, with a search for lower electronic states, in the DFT code, 2 runs (108 atoms): 247 to 410 s each on 8 vCPUs (AMD EPYC).", "r²SCAN relaxation, 9 runs (216 atoms): 206 to 786 s each on 16 vCPUs (AMD EPYC, Intel Xeon, Intel Xeon 6975P-C, Intel Xeon Platinum 8259CL).", "r²SCAN single point, with a search for lower electronic states, in the DFT code (216 atoms): 1,462 s on 32 vCPUs (Intel Xeon).", "r²SCAN single point, with a search for lower electronic states, in the DFT code, 9 runs (216 atoms): 84 to 377 s each on one H100.", "PBEsol single point, with a search for lower electronic states, in the DFT code, 3 runs (216 atoms): 35 to 72 s each on one H100.", "PBEsol single point, with a search for lower electronic states, in the DFT code, 2 runs (216 atoms): 39 to 53 s each on one H200.", "RPBE single point, with a search for lower electronic states, in the DFT code, 3 runs (216 atoms): 39 to 63 s each on one H100.", "RPBE single point, with a search for lower electronic states, in the DFT code, 2 runs (216 atoms): 44 to 57 s each on one H200.", "r²SCAN relaxation (216 atoms): 58 s on one H200.", "r²SCAN relaxation, 6 runs (216 to 217 atoms): 53 to 70 s each on one H100."]}